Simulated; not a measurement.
{"series": "Selective deposition: Hf(NMe₂)₄ [tetrakis(dimethylamido)hafnium] on a layer of each inhibitor on amorphous TiO₂ with 4.1 OH per nm²", "what_changes": "the inhibitor", "about": "These values are gathered from the members' own records, and the series may have further members that aren't given here. A pair of members is compared in the methods that have both. The methods disagree on it if two put it in opposite orders, each by more than any stated margin, and it's otherwise too close to tell if one is within that margin. Signs are counted likewise. A percentage is null where the mean size is within the margin. Agreement between methods doesn't show that they're right.", "quantities": [{"quantity": "the whole precursor's adsorption energy on the full layer, in eV", "methods_and_checks": ["Plane-wave PAW DFT on slabs in the DFT code. Learned potentials proposed the structures, r²SCAN+rVV10 converged them, and any other method is a single point on those. Energies have no zero-point terms. Each member has the fastest of its searched reactions, by transition-state theory at 250 °C and 10 Pa, so the sort can change along the series. A product can fall back until its by-product leaves, or until a further step uses it up, which is assumed to take a second. An H atom that splits off an arriving molecule on a metal is assumed not to return. The layer is one packing in a small periodic cell, on an ideal slab, and a missing molecule repeats in every cell. A real layer has a range of gaps, and boundaries and dirt, and can spread aside to make room. A co-reactant can also change it, as by hydrolysing a silane's remaining ligands. So these numbers don't say whether a real film grows. No barrier in a layer has been checked against a measurement. Forty cases on layers were searched again, from another seed and with twice the effort. In r²SCAN+rVV10, 76 bound states moved by 0.06 eV on average (5% of the binding), and three were lower by 0.2 to 0.9 eV. 126 reactions' tops moved by 0.15 eV (13% of their mean distance from the gas's level): 12 were lower by 0.2 to 1.3 eV, and 14 higher by 0.2 to 1.0. So the fastest rate at 250 °C moved over a hundredfold on 17 of 75 faces. Both searches share their potentials and their rules for sites, and can miss the same path. These are calculated steps on ideal slabs, and no forecast of whether or where a film grows, even where the methods agree. A rule that we built on such steps called 22 of 50 published cases of selective deposition rightly (44%), where always saying “no selectivity” gets 25."], "members": [{"member": "AcOH [acetic acid]", "r²SCAN+rVV10": -0.95, "rev-vdW-DF2": -0.78, "optB88-vdW": -1.2, "HSE06-D3(BJ)": -1.0}, {"member": "EtOH [ethanol]", "r²SCAN+rVV10": -1.7, "rev-vdW-DF2": -1.34, "optB88-vdW": -1.81, "HSE06-D3(BJ)": -1.67}, {"member": "Hacac [acetylacetone (enol)]", "r²SCAN+rVV10": -1.22, "rev-vdW-DF2": -0.8, "optB88-vdW": -1.31, "HSE06-D3(BJ)": -1.17}, {"member": "Si(nPr)(OMe)₃ [trimethoxy(propyl)silane]", "r²SCAN+rVV10": -0.89, "rev-vdW-DF2": -0.8, "optB88-vdW": -1.22, "HSE06-D3(BJ)": -0.96}, {"member": "SiMe₂(NMe₂)₂ [bis(dimethylamino)dimethylsilane]", "r²SCAN+rVV10": -0.88, "rev-vdW-DF2": -0.75, "optB88-vdW": -1.16, "HSE06-D3(BJ)": -1.01}, {"member": "aniline", "r²SCAN+rVV10": -2.31, "rev-vdW-DF2": -1.92, "optB88-vdW": -2.49, "HSE06-D3(BJ)": -2.28}, {"member": "hexyne [3-hexyne]", "r²SCAN+rVV10": -0.68, "rev-vdW-DF2": -0.53, "HSE06-D3(BJ)": -0.68}, {"member": "pyridine", "r²SCAN+rVV10": -1.87, "rev-vdW-DF2": -1.44, "optB88-vdW": -1.9, "HSE06-D3(BJ)": -1.84}]}, {"quantity": "the energy of the fastest reaction's top on the full layer, from the reactants, in eV"}, {"quantity": "the whole precursor's adsorption energy on the layer with one molecule missing, in eV", "methods_and_checks": ["Plane-wave PAW DFT on slabs in the DFT code. Learned potentials proposed the structures, r²SCAN+rVV10 converged them, and any other method is a single point on those. Energies have no zero-point terms. Each member has the fastest of its searched reactions, by transition-state theory at 250 °C and 10 Pa, so the sort can change along the series. A product can fall back until its by-product leaves, or until a further step uses it up, which is assumed to take a second. An H atom that splits off an arriving molecule on a metal is assumed not to return. The layer is one packing in a small periodic cell, on an ideal slab, and a missing molecule repeats in every cell. A real layer has a range of gaps, and boundaries and dirt, and can spread aside to make room. A co-reactant can also change it, as by hydrolysing a silane's remaining ligands. So these numbers don't say whether a real film grows. No barrier in a layer has been checked against a measurement. Forty cases on layers were searched again, from another seed and with twice the effort. In r²SCAN+rVV10, 76 bound states moved by 0.06 eV on average (5% of the binding), and three were lower by 0.2 to 0.9 eV. 126 reactions' tops moved by 0.15 eV (13% of their mean distance from the gas's level): 12 were lower by 0.2 to 1.3 eV, and 14 higher by 0.2 to 1.0. So the fastest rate at 250 °C moved over a hundredfold on 17 of 75 faces. Both searches share their potentials and their rules for sites, and can miss the same path. These are calculated steps on ideal slabs, and no forecast of whether or where a film grows, even where the methods agree. A rule that we built on such steps called 22 of 50 published cases of selective deposition rightly (44%), where always saying “no selectivity” gets 25."], "members": [{"member": "AcOH [acetic acid]", "r²SCAN+rVV10": -1.03, "rev-vdW-DF2": -0.83, "optB88-vdW": -1.22, "HSE06-D3(BJ)": -1.13}, {"member": "EtOH [ethanol]", "r²SCAN+rVV10": -1.78, "rev-vdW-DF2": -1.35, "optB88-vdW": -1.86, "HSE06-D3(BJ)": -1.75}, {"member": "Hacac [acetylacetone (enol)]", "r²SCAN+rVV10": -1.77, "rev-vdW-DF2": -1.48, "optB88-vdW": -1.91, "HSE06-D3(BJ)": -1.86}, {"member": "Si(nPr)(OMe)₃ [trimethoxy(propyl)silane]", "r²SCAN+rVV10": -0.92, "rev-vdW-DF2": -0.87, "optB88-vdW": -1.26, "HSE06-D3(BJ)": -1.09}, {"member": "SiMe₂(NMe₂)₂ [bis(dimethylamino)dimethylsilane]", "r²SCAN+rVV10": -2.03, "rev-vdW-DF2": -1.59, "optB88-vdW": -2.1, "HSE06-D3(BJ)": -2.0}, {"member": "aniline", "r²SCAN+rVV10": -2.28, "rev-vdW-DF2": -1.94, "optB88-vdW": -2.43, "HSE06-D3(BJ)": -2.29}, {"member": "hexyne [3-hexyne]", "note": "It binds more strongly beyond a barrier to its entry.", "r²SCAN+rVV10": -0.89, "rev-vdW-DF2": -0.7, "optB88-vdW": -1.13, "HSE06-D3(BJ)": -0.93}, {"member": "pyridine", "r²SCAN+rVV10": -2.31, "rev-vdW-DF2": -1.79, "optB88-vdW": -2.25, "HSE06-D3(BJ)": -2.37}]}, {"quantity": "the energy of the fastest reaction's top on the layer with one molecule missing, from the reactants, in eV"}]}